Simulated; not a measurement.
{"material": "P-3m1 Ti₂O(0001) on R-3m LaCuO₂(01-12)", "family": "metals on semiconductors and insulators", "design": {"substrate": "LaCuO2", "film": "Ti2O", "fit": 1}, "method": "One abrupt interface between two stoichiometric slabs in vacuum, at 0 K, with the film strained to the substrate. Indices are on the axes of each space group's standard setting. Each crystal was relaxed beforehand in r²SCAN+rVV10 in VASP. The learned potential PET-MAD ranked its faces and endings, and with D3 chose the arrangement, and but for magnetic metals and some other magnets set the film's thinning and inner displacements and each slab's far face, which DFT holds as they are. r²SCAN+rVV10 in our DFT code (PAW, 480 eV, dipole correction) relaxed up to 6 Å on each side of the interface, and the same atoms of each slab alone, for up to three pairs of endings. The values are those of the pair with the highest work of separation less the cost of its two cuts, which is the potential's less what the bare slabs gain in DFT. Band edges are those of the unstrained bulk crystals in HSE06, plus any spin–orbit shift from r²SCAN in VASP, lined up by the atoms' potentials in each slab's middle, and followed to the interface along any field there.", "check_against_measurements": {"summary": "The barriers were compared with published measurements on 249 pairs, whatever face was measured and with a pair's two barriers related by its measured gap, and were 0.45 eV off for electrons and 0.53 for holes (root mean square), with the largest misses on wide gaps. Their differences between two substrates under one metal beat predicting none, though for electrons only narrowly without the gaps of over 5 eV, but those between two metals on one substrate didn't: they were 0.44 eV off against 0.38, though 70% of those measured at 0.2 eV or more had the right sign. The works were compared with those of 62 pairs, mostly from liquid drops on ceramics or glass and then raised by 28% (the median by which the solid metals' calculated surface energies exceed their liquids' measured surface tensions), and were 0.76 J/m² too high on average, most of all on nitrides, SiC and diamond, and their differences were worse than predicting none (1.04 against 0.54 J/m²). The dipole is unchecked. Where two metals' barriers were calculated to differ by 0.65 eV or more, the measured difference was typically a third of that, so a ranking of metals is the calculation's, and may not hold in real contacts. The 25 electron barriers that were calculated at 0.6 eV or less, with 1.5 eV or more for holes, were 0.5 eV too low on average. About a fifth of the library was added after this comparison: most of its magnets, ordered alloys and semimetals, every crystal of over 24 atoms, and those with Pr, Nd or a noble gas. Eleven electron barriers with those metals, seven of them Cr's, were then 0.77 eV off, or 0.43 without Cr on BN, which was 2.2 eV too low. Three more were stopped unfinished.", "properties": {"electron barrier": {"bar": "missed, with an error in a change of substrate of 0.63 eV, against a bar of 0.40 and 1.31 for predicting no change", "least_change_taken_as_resolved": "0.65 eV"}, "hole barrier": {"bar": "missed, with an error in a change of substrate of 0.80 eV, against a bar of 0.40 and 1.71 for predicting no change", "least_change_taken_as_resolved": "0.8 eV"}}, "failed": {"a barrier's change between two metals on one substrate": "an error of 0.44 eV, against a bar of 0.40 and 0.38 for predicting no change", "work of separation": "an error in a change of 1.04 J/m², against a bar of 0.45 and 0.54 for predicting no change"}}, "known_limit": "Against measurements of liquid metals on crystals with a gap, this method's works of separation did worse than predicting no change. They are those of ideal, clean faces, and can be many times the measured ones, above all on diamond, SiC and nitrides. Our DFT code often warns that a k-mesh, which is shifted off Γ, lacks the crystal's symmetry. For 107 bulk crystals with that warning, the HSE06 gaps were within 0.1 eV of VASP's. Its effect on the slabs is untested.", "warnings": ["Nothing tests how far the two crystals would react in time, or whether this interface could be grown. Other faces, endings or oxygen contents can give very different values."], "caution": "Some of these results are doubtful; see the notes after them.", "substrate": {"formula": "LaCuO2", "space_group": "R-3m", "lattice_lengths_A": [3.832, 3.832, 16.906], "face": "(01-12)", "cells_in_the_ending": 1, "outer_planes_before_relaxing": "O, LaCu at 0.7 Å, O at 1.3 Å", "on_the_relaxed_bare_face": "each element's outermost atom lies at a depth of 0.0 Å for O, 0.5 Å for La and 0.6 Å for Cu", "hse06_gap_eV": 3.82, "r2scan_rvv10_gap_without_spin_orbit_coupling_eV": 2.72, "spin_orbit_coupling_included": true, "bare_ionisation_energy_eV": 5.32, "bare_electron_affinity_eV": 1.51}, "film": {"formula": "Ti2O", "space_group": "P-3m1", "lattice_lengths_A": [2.948, 2.948, 4.814], "face": "(0001)", "cells_in_the_ending": 1, "outer_planes_before_relaxing": "Ti, Ti at 2.2 Å", "on_the_relaxed_bare_face": "each element's outermost atom lies at a depth of 0.0 Å for Ti and 3.5 Å for O", "note": "The lattice lengths are the unstrained crystal's, and the bare levels the strained film's.", "bare_work_function_eV": 4.66}, "fit": "12 cells of Ti₂O(0001) on 4 of LaCuO₂(01-12), with [11-20] along [01-1-1], in 92.8 Å² and 204 atoms; the film is strained by +2.7% and +0.1% in the plane and −0.9% along its normal", "values": {"electron_barrier_eV": 0.85, "hole_barrier_eV": 2.96, "work_of_separation_J_per_m2": 2.94, "shortest_distance_across_A": 1.95, "interface_dipole_eV": 2.3}, "standard_errors": {}, "definitions": {"electron_barrier_eV": "The substrate's conduction edge less the Fermi level.", "hole_barrier_eV": "The Fermi level less the substrate's valence edge.", "work_of_separation_J_per_m2": "The energy to part the interface into two relaxed slabs, with the film still strained.", "shortest_distance_across_A": "The shortest distance between an atom of the substrate and one of the film.", "interface_dipole_eV": "How far joining raises the film's levels against the substrate's, from where a common vacuum level puts them."}, "search": ["the learned potential PET-MAD, with D3's dispersion, relaxed 32 placings of 2 pairs of endings, and has a work of separation of 3.30 J/m² for this one", "LaCuO₂ ends, before relaxing and in one cell of its face, in O, LaCu at 0.7 Å, O at 1.3 Å", "Ti₂O ends, before relaxing and in one cell of its face, in Ti, Ti at 2.2 Å"], "other_endings": [], "bonding": "shortest distance across 1.95 Å (Ti–O, the film's atom first); contacts within 1.17 times their covalent radii and 0.7 Å of both atoms' shortest: Ti–O 12.9 per nm² at 1.95–2.14 Å, Ti–Cu 6.5 per nm² at 2.41–2.63 Å, Ti–La 1.1 per nm² at 3.34 Å", "structure": {"cell_A": [[0.0, 6.054, 0.0], [-15.328, 0.0, 0.0], [0.0, 0.0, 44.8]], "symbols": "O La Cu O O La Cu O O La Cu O O La Cu O O La Cu O O La Cu O O La Cu O O La Cu O O La Cu O O La Cu O O La Cu O O La Cu O O La Cu O O La Cu O O La Cu O O La Cu O O La Cu O O La Cu O O La Cu O O La Cu O O La Cu O O La Cu O O La Cu O O La Cu O O Ti Ti O Ti Ti O Ti Ti O Ti Ti O Ti Ti O Ti Ti O Ti Ti O Ti Ti O Ti Ti O Ti Ti O Ti Ti O Ti Ti O Ti Ti O Ti Ti O Ti Ti O Ti Ti O Ti Ti O Ti Ti O Ti Ti O Ti Ti O Ti Ti O Ti Ti O Ti Ti O Ti Ti O Ti Ti O Ti Ti O Ti Ti O Ti Ti O Ti Ti O Ti Ti O Ti Ti O Ti Ti O Ti Ti O Ti Ti O Ti Ti O Ti Ti", "substrate_atoms": 96, "positions_from_the_learned_potential_A": [[-11.49, 4.65, 6.7], [-9.58, 5.85, 7.18], [-11.49, 2.96, 7.27], [-7.66, 1.24, 7.78], [-9.57, 5.86, 9.53], [-11.5, 1.18, 10.18], [-9.58, 4.19, 10.2], [-9.58, 2.51, 10.85], [-11.5, 1.06, 12.61], [-9.58, 2.42, 13.27], [-11.5, 5.44, 13.27], [-7.66, 3.77, 13.92], [-9.58, 2.28, 15.7], [-11.5, 3.63, 16.36], [-9.58, 0.6, 16.36], [-9.58, 4.98, 17.01], [-11.41, 3.65, 18.79], [-9.59, 5.11, 19.4], [-11.53, 1.95, 19.27], [-7.59, 0.34, 19.92], [-9.66, 5.82, 21.77], [-11.76, 0.57, 22.21], [-9.68, 4.78, 23.41], [-8.96, 1.71, 24.32], [-7.66, 4.65, 6.7], [-5.74, 5.85, 7.18], [-7.66, 2.96, 7.27], [-3.83, 1.24, 7.78], [-5.74, 5.86, 9.53], [-7.66, 1.18, 10.18], [-5.74, 4.19, 10.2], [-5.75, 2.51, 10.85], [-7.66, 1.06, 12.61], [-5.75, 2.42, 13.27], [-7.66, 5.44, 13.27], [-3.83, 3.77, 13.92], [-5.75, 2.28, 15.7], [-7.66, 3.63, 16.36], [-5.75, 0.6, 16.36], [-5.75, 4.98, 17.01], [-7.71, 3.72, 18.82], [-5.75, 4.95, 19.43], [-7.64, 2.02, 19.32], [-3.75, 0.23, 20.09], [-5.81, 5.25, 21.87], [-7.63, 0.72, 22.28], [-6.05, 3.85, 23.26], [-6.39, 0.43, 24.38], [-3.83, 4.65, 6.7], [-1.91, 5.85, 7.18], [-3.83, 2.96, 7.27], [-15.32, 1.24, 7.78], [-1.91, 5.86, 9.53], [-3.83, 1.18, 10.18], [-1.91, 4.19, 10.2], [-1.92, 2.51, 10.85], [-3.83, 1.06, 12.61], [-1.92, 2.42, 13.27], [-3.83, 5.44, 13.27], [-0.0, 3.77, 13.92], [-1.92, 2.28, 15.7], [-3.83, 3.63, 16.36], [-1.92, 0.6, 16.36], [-1.92, 4.98, 17.01], [-3.84, 3.58, 18.81], [-1.92, 4.86, 19.42], [-3.8, 1.9, 19.44], [-15.28, 0.07, 20.37], [-2.14, 4.66, 21.87], [-3.79, 0.15, 22.4], [-2.78, 3.48, 23.37], [-1.27, 0.34, 24.28], [-15.32, 4.65, 6.7], [-13.41, 5.85, 7.18], [-15.32, 2.96, 7.27], [-11.49, 1.24, 7.78], [-13.41, 5.86, 9.53], [-15.33, 1.18, 10.18], [-13.41, 4.19, 10.2], [-13.41, 2.51, 10.85], [-15.33, 1.06, 12.61], [-13.41, 2.42, 13.27], [0.0, 5.44, 13.27], [-11.5, 3.77, 13.92], [-13.41, 2.28, 15.7], [0.0, 3.63, 16.36], [-13.41, 0.6, 16.36], [-13.41, 4.98, 17.01], [-0.02, 3.4, 18.88], [-13.41, 4.79, 19.39], [-15.31, 1.74, 19.62], [-11.68, 0.28, 19.88], [-13.05, 4.69, 21.84], [-15.26, 5.16, 22.54], [-12.1, 3.64, 23.27], [-13.37, 0.42, 24.17], [-6.28, 3.39, 38.1], [-8.0, 3.39, 37.23], [-7.18, 1.88, 34.89], [-6.33, 3.39, 33.65], [-8.03, 3.39, 32.37], [-7.23, 1.88, 30.14], [-6.4, 3.39, 28.85], [-8.11, 3.4, 27.56], [-7.26, 1.93, 25.37], [-8.84, 4.9, 38.1], [-10.56, 4.91, 37.23], [-9.73, 3.39, 34.89], [-8.88, 4.91, 33.65], [-10.58, 4.91, 32.37], [-9.78, 3.39, 30.14], [-8.93, 4.9, 28.85], [-10.64, 4.86, 27.58], [-9.94, 3.2, 25.24], [-6.28, 0.36, 38.1], [-8.0, 0.36, 37.23], [-7.18, 4.9, 34.89], [-6.33, 0.37, 33.65], [-8.03, 0.37, 32.37], [-7.23, 4.9, 30.14], [-6.37, 0.37, 28.87], [-8.07, 0.38, 27.6], [-7.25, 4.94, 25.36], [-8.84, 1.88, 38.1], [-10.56, 1.88, 37.23], [-9.73, 0.36, 34.89], [-8.88, 1.88, 33.65], [-10.58, 1.88, 32.37], [-9.77, 0.36, 30.14], [-8.94, 1.89, 28.84], [-10.65, 1.84, 27.57], [-9.77, 0.3, 25.41], [-11.39, 3.39, 38.1], [-13.11, 3.39, 37.23], [-12.29, 1.88, 34.89], [-11.44, 3.39, 33.65], [-13.14, 3.39, 32.37], [-12.32, 1.87, 30.15], [-11.46, 3.38, 28.86], [-13.17, 3.41, 27.64], [-12.58, 1.9, 25.36], [-13.95, 4.9, 38.1], [-0.34, 4.91, 37.23], [-14.84, 3.39, 34.89], [-13.99, 4.91, 33.65], [-0.36, 4.91, 32.37], [-14.89, 3.39, 30.17], [-14.02, 4.9, 28.91], [-0.41, 4.92, 27.69], [-14.95, 3.46, 25.62], [-11.39, 0.36, 38.1], [-13.11, 0.36, 37.23], [-12.29, 4.9, 34.89], [-11.44, 0.37, 33.65], [-13.14, 0.37, 32.37], [-12.32, 4.9, 30.16], [-11.46, 0.35, 28.87], [-13.19, 0.36, 27.67], [-12.47, 5.0, 25.36], [-13.95, 1.88, 38.1], [-0.34, 1.88, 37.23], [-14.84, 0.36, 34.89], [-13.99, 1.88, 33.65], [-0.36, 1.88, 32.37], [-14.89, 0.37, 30.17], [-14.04, 1.9, 28.9], [-0.4, 1.89, 27.64], [-14.96, 0.37, 25.45], [-1.17, 3.39, 38.1], [-2.9, 3.39, 37.23], [-2.07, 1.88, 34.89], [-1.22, 3.39, 33.65], [-2.92, 3.39, 32.37], [-2.13, 1.88, 30.16], [-1.27, 3.39, 28.9], [-2.95, 3.39, 27.6], [-2.14, 1.83, 25.31], [-3.73, 4.9, 38.1], [-5.45, 4.91, 37.23], [-4.62, 3.39, 34.89], [-3.78, 4.91, 33.65], [-5.47, 4.91, 32.37], [-4.68, 3.39, 30.15], [-3.82, 4.91, 28.87], [-5.52, 4.89, 27.6], [-4.59, 3.4, 25.35], [-1.17, 0.36, 38.1], [-2.9, 0.36, 37.23], [-2.07, 4.9, 34.89], [-1.22, 0.37, 33.65], [-2.92, 0.37, 32.37], [-2.13, 4.91, 30.16], [-1.28, 0.39, 28.9], [-2.95, 0.36, 27.61], [-2.09, 4.92, 25.42], [-3.73, 1.88, 38.1], [-5.45, 1.88, 37.23], [-4.62, 0.36, 34.89], [-3.78, 1.88, 33.65], [-5.47, 1.88, 32.37], [-4.68, 0.37, 30.15], [-3.81, 1.89, 28.87], [-5.51, 1.89, 27.61], [-4.79, 0.35, 25.5]], "relaxed_positions_A": [[-11.49, 4.65, 6.7], [-9.58, 5.85, 7.18], [-11.49, 2.96, 7.27], [-7.66, 1.24, 7.78], [-9.57, 5.86, 9.53], [-11.5, 1.18, 10.18], [-9.58, 4.19, 10.2], [-9.58, 2.51, 10.85], [-11.5, 1.06, 12.61], [-9.58, 2.42, 13.27], [-11.5, 5.44, 13.27], [-7.66, 3.77, 13.92], [-9.58, 2.28, 15.7], [-11.5, 3.63, 16.36], [-9.58, 0.6, 16.36], [-9.58, 4.98, 17.01], [-11.42, 3.57, 18.77], [-9.61, 5.03, 19.45], [-11.54, 1.87, 19.23], [-7.6, 0.24, 19.91], [-9.71, 5.78, 21.78], [-11.83, 0.54, 22.22], [-9.9, 4.76, 23.47], [-8.88, 1.66, 24.35], [-7.66, 4.65, 6.7], [-5.74, 5.85, 7.18], [-7.66, 2.96, 7.27], [-3.83, 1.24, 7.78], [-5.74, 5.86, 9.53], [-7.66, 1.18, 10.18], [-5.74, 4.19, 10.2], [-5.75, 2.51, 10.85], [-7.66, 1.06, 12.61], [-5.75, 2.42, 13.27], [-7.66, 5.44, 13.27], [-3.83, 3.77, 13.92], [-5.75, 2.28, 15.7], [-7.66, 3.63, 16.36], [-5.75, 0.6, 16.36], [-5.75, 4.98, 17.01], [-7.72, 3.61, 18.82], [-5.75, 4.85, 19.5], [-7.66, 1.91, 19.31], [-3.74, 0.15, 20.01], [-5.73, 5.27, 21.86], [-7.64, 0.58, 22.34], [-5.68, 3.77, 23.26], [-6.4, 0.29, 24.42], [-3.83, 4.65, 6.7], [-1.91, 5.85, 7.18], [-3.83, 2.96, 7.27], [-15.32, 1.24, 7.78], [-1.91, 5.86, 9.53], [-3.83, 1.18, 10.18], [-1.91, 4.19, 10.2], [-1.92, 2.51, 10.85], [-3.83, 1.06, 12.61], [-1.92, 2.42, 13.27], [-3.83, 5.44, 13.27], [0.0, 3.77, 13.92], [-1.92, 2.28, 15.7], [-3.83, 3.63, 16.36], [-1.92, 0.6, 16.36], [-1.92, 4.98, 17.01], [-3.85, 3.49, 18.77], [-1.92, 4.76, 19.45], [-3.81, 1.81, 19.34], [-15.32, -0.02, 20.33], [-2.16, 4.58, 21.85], [-3.71, 0.2, 22.37], [-2.97, 3.44, 23.4], [-1.24, 0.27, 24.27], [-15.32, 4.65, 6.7], [-13.41, 5.85, 7.18], [-15.32, 2.96, 7.27], [-11.49, 1.24, 7.78], [-13.41, 5.86, 9.53], [-15.33, 1.18, 10.18], [-13.41, 4.19, 10.2], [-13.41, 2.51, 10.85], [-15.33, 1.06, 12.61], [-13.41, 2.42, 13.27], [0.0, 5.44, 13.27], [-11.5, 3.77, 13.92], [-13.41, 2.28, 15.7], [0.0, 3.63, 16.36], [-13.41, 0.6, 16.36], [-13.41, 4.98, 17.01], [-0.02, 3.3, 18.84], [-13.43, 4.73, 19.43], [-15.33, 1.64, 19.59], [-11.7, 0.22, 19.84], [-13.1, 4.65, 21.82], [-15.3, 4.93, 22.63], [-12.29, 3.55, 23.3], [-13.32, 0.36, 24.21], [-6.28, 3.31, 38.15], [-8.0, 3.31, 37.29], [-7.17, 1.8, 34.94], [-6.33, 3.31, 33.7], [-8.02, 3.31, 32.42], [-7.22, 1.8, 30.19], [-6.37, 3.31, 28.92], [-8.08, 3.32, 27.59], [-7.19, 1.83, 25.42], [-8.83, 4.82, 38.15], [-10.55, 4.83, 37.29], [-9.73, 3.31, 34.94], [-8.88, 4.83, 33.7], [-10.58, 4.83, 32.42], [-9.77, 3.31, 30.19], [-8.92, 4.82, 28.9], [-10.61, 4.8, 27.6], [-9.8, 3.17, 25.28], [-6.28, 0.28, 38.15], [-8.0, 0.29, 37.29], [-7.17, 4.82, 34.94], [-6.33, 0.29, 33.7], [-8.02, 0.29, 32.42], [-7.22, 4.82, 30.19], [-6.35, 0.28, 28.93], [-8.05, 0.29, 27.64], [-7.24, 4.83, 25.4], [-8.83, 1.8, 38.15], [-10.55, 1.8, 37.29], [-9.73, 0.28, 34.94], [-8.88, 1.8, 33.7], [-10.58, 1.8, 32.42], [-9.77, 0.28, 30.19], [-8.93, 1.8, 28.9], [-10.64, 1.78, 27.59], [-9.72, 0.27, 25.44], [-11.39, 3.31, 38.15], [-13.11, 3.31, 37.29], [-12.28, 1.8, 34.94], [-11.43, 3.31, 33.7], [-13.13, 3.31, 32.42], [-12.31, 1.8, 30.2], [-11.46, 3.3, 28.91], [-13.17, 3.32, 27.65], [-12.52, 1.81, 25.4], [-13.94, 4.82, 38.15], [-0.34, 4.83, 37.29], [-14.84, 3.31, 34.94], [-13.99, 4.83, 33.7], [-0.36, 4.83, 32.42], [-14.87, 3.31, 30.2], [-14.01, 4.83, 28.95], [-0.4, 4.84, 27.72], [-14.92, 3.41, 25.57], [-11.39, 0.28, 38.15], [-13.11, 0.29, 37.29], [-12.28, 4.82, 34.94], [-11.43, 0.29, 33.7], [-13.13, 0.29, 32.42], [-12.31, 4.83, 30.2], [-11.45, 0.28, 28.92], [-13.17, 0.28, 27.68], [-12.39, 4.89, 25.39], [-13.94, 1.8, 38.15], [-0.34, 1.8, 37.29], [-14.84, 0.28, 34.94], [-13.99, 1.8, 33.7], [-0.36, 1.8, 32.42], [-14.87, 0.29, 30.21], [-14.02, 1.8, 28.94], [-0.38, 1.81, 27.62], [-14.89, 0.21, 25.43], [-1.17, 3.31, 38.15], [-2.89, 3.31, 37.29], [-2.06, 1.8, 34.94], [-1.22, 3.31, 33.7], [-2.91, 3.31, 32.42], [-2.11, 1.8, 30.2], [-1.24, 3.3, 28.94], [-2.91, 3.31, 27.63], [-2.06, 1.76, 25.31], [-3.72, 4.82, 38.15], [-5.45, 4.83, 37.29], [-4.62, 3.31, 34.94], [-3.77, 4.83, 33.7], [-5.47, 4.83, 32.42], [-4.66, 3.31, 30.19], [-3.8, 4.83, 28.92], [-5.51, 4.79, 27.63], [-4.56, 3.25, 25.45], [-1.17, 0.28, 38.15], [-2.89, 0.29, 37.29], [-2.06, 4.82, 34.94], [-1.22, 0.29, 33.7], [-2.91, 0.29, 32.42], [-2.11, 4.83, 30.2], [-1.26, 0.31, 28.94], [-2.94, 0.31, 27.6], [-2.06, 4.86, 25.43], [-3.72, 1.8, 38.15], [-5.45, 1.8, 37.29], [-4.62, 0.28, 34.94], [-3.77, 1.8, 33.7], [-5.47, 1.8, 32.42], [-4.66, 0.28, 30.2], [-3.8, 1.8, 28.92], [-5.5, 1.8, 27.65], [-4.77, 0.23, 25.49]], "largest_force_eV_per_A": 0.074}, "notes_on_the_results": {"warnings": ["The joined cell has rearranged, moving an atom of Cu in LaCuO₂ by 2.0 Å, and another search could end elsewhere.", "The crystals have begun to react or mix, and the values include that. These atoms have lost at least half of their shortest bonds to their own crystal, and are bonded to the other: 4 Cu of LaCuO₂ (from O to Ti) and 4 O of LaCuO₂ (from Cu to Ti)."]}, "run_times": ["structure search with the learned potential PET-MAD and D3 (204 atoms): 299 s on 16 vCPUs (AMD EPYC).", "r²SCAN+rVV10 potentials and edges of a bulk crystal in our DFT code (4 atoms): 9 s on 16 vCPUs (Intel Xeon).", "HSE06 band edges of a bulk crystal in our DFT code (4 atoms): 7 s on 16 vCPUs (AMD EPYC).", "r²SCAN+rVV10 relaxation of a slab in our DFT code, 3 runs (96 to 204 atoms): 235 to 2,766 s each on 16 vCPUs (Intel Xeon).", "r²SCAN+rVV10 single point of a slab in our DFT code (204 atoms): 274 s on 60 vCPUs (AMD EPYC).", "r²SCAN+rVV10 single point of a slab in our DFT code, 2 runs (96 to 108 atoms): 112 to 145 s each on 16 vCPUs (Intel Xeon)."]}